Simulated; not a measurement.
{"series": "W as a solute at steps", "what_changes": "the surface and its step", "about": "These values are gathered from the members' own records, and the series may have further members that aren't given here. A pair of members is compared in the methods that have both. The methods disagree on it if two put it in opposite orders, each by more than any stated margin, and it's otherwise too close to tell if one is within that margin. Signs are counted likewise. A percentage is null where the mean size is within the margin. Agreement between methods doesn't show that they're right.", "quantities": [{"quantity": "the binding to the step, in eV", "methods_and_checks": ["Single points in VASP on PBEsol's structures, each stretched to the method's own bulk lattice, at 0 K and with no reconstruction. The method missed our check of whether guests gather at steps: r²SCAN+rVV10 matched 27 of 29 observations on our usual k-mesh, but so does always guessing steps. The cell's size is the largest numerical error that we found. In PBEsol tests of guests on Cu, Mo and Ru, terraces about 1.5 times as wide moved the binding by 0.01 to 0.12 eV, which is 5 to 40% of those over 0.1 eV."], "members": [{"member": "the A step (close-packed, with a square microfacet) on Cu(111)", "r²SCAN+rVV10": 0.28, "PBEsol": 0.27, "RPBE": 0.25}, {"member": "the A step (close-packed, with a square microfacet) on Ru(0001)", "r²SCAN+rVV10": 0.27, "PBEsol": 0.24, "RPBE": 0.26}, {"member": "the B step (close-packed, with a triangular microfacet) on Cu(111)", "r²SCAN+rVV10": 0.51, "PBEsol": 0.54, "RPBE": 0.55}, {"member": "the B step (close-packed, with a triangular microfacet) on Ir(111)", "r²SCAN+rVV10": 0.46, "PBEsol": 0.44, "RPBE": 0.47}, {"member": "the B step (close-packed, with a triangular microfacet) on Rh(111)", "note": "The single points leave forces of up to 0.46 eV/Å in RPBE, so relaxing further in that method would change the energy more than usual.", "PBEsol": 0.56, "RPBE": 0.6, "LDA": 0.54}, {"member": "the B step (close-packed, with a triangular microfacet) on Ru(0001)", "r²SCAN+rVV10": 0.32, "PBEsol": 0.28, "RPBE": 0.33}, {"member": "the step along [011] on Cu(100)", "note": "The single points leave forces of up to 0.70 eV/Å in r²SCAN+rVV10, so relaxing further in that method would change the energy more than usual. In r²SCAN+rVV10 the guest's moment differs by up to 1.3 μB from that with which its site was relaxed, so the structure may not suit that state. In RPBE the guest's moment differs by up to 1.4 μB from that with which its site was relaxed, so the structure may not suit that state.", "r²SCAN+rVV10": 0.65, "PBEsol": 0.74, "RPBE": 0.67}, {"member": "the step along [1-11] on Mo(110)", "r²SCAN+rVV10": 0.13, "PBEsol": 0.12, "RPBE": 0.13}], "agreement": {"margin": 0.05, "all methods": {"on_each_member's_sign": {"agree": 8, "disagree": 0}, "on_each_pair's_order": {"agree": 23, "disagree": 0, "too_close_to_tell": 5}}, "RPBE against PBEsol": {"on_each_member's_sign": {"agree": 8, "disagree": 0}, "on_each_pair's_order": {"agree": 24, "disagree": 0, "too_close_to_tell": 4}, "mean_difference": 0.00875, "mean_absolute_difference_as_percent_of_the_mean_size": 7.8, "mean_absolute_difference_in_changes_between_members_as_percent_of_their_mean_size": 17.5}, "r²SCAN+rVV10 against PBEsol": {"on_each_member's_sign": {"agree": 7, "disagree": 0}, "on_each_pair's_order": {"agree": 17, "disagree": 0, "too_close_to_tell": 4}, "mean_difference": -0.00143, "mean_absolute_difference_as_percent_of_the_mean_size": 8.7, "mean_absolute_difference_in_changes_between_members_as_percent_of_their_mean_size": 19.8}}}, {"quantity": "the energy in the edge, relative to that in the terrace, in eV", "methods_and_checks": ["Single points in VASP on PBEsol's structures, each stretched to the method's own bulk lattice, at 0 K and with no reconstruction. The method missed our check of whether guests gather at steps: r²SCAN+rVV10 matched 27 of 29 observations on our usual k-mesh, but so does always guessing steps. The cell's size is the largest numerical error that we found. In PBEsol tests of guests on Cu, Mo and Ru, terraces about 1.5 times as wide moved the binding by 0.01 to 0.12 eV, which is 5 to 40% of those over 0.1 eV."], "members": [{"member": "the A step (close-packed, with a square microfacet) on Cu(111)", "r²SCAN+rVV10": 0.63, "PBEsol": 0.76, "RPBE": 0.67}, {"member": "the A step (close-packed, with a square microfacet) on Ru(0001)", "r²SCAN+rVV10": 0.25, "PBEsol": 0.24, "RPBE": 0.27}, {"member": "the B step (close-packed, with a triangular microfacet) on Cu(111)", "r²SCAN+rVV10": 0.58, "PBEsol": 0.72, "RPBE": 0.62}, {"member": "the B step (close-packed, with a triangular microfacet) on Ir(111)", "r²SCAN+rVV10": 0.07, "PBEsol": 0.06, "RPBE": 0.1}, {"member": "the B step (close-packed, with a triangular microfacet) on Rh(111)", "note": "The single points leave forces of up to 0.46 eV/Å in RPBE, so relaxing further in that method would change the energy more than usual.", "PBEsol": 0.22, "RPBE": 0.25, "LDA": 0.18}, {"member": "the B step (close-packed, with a triangular microfacet) on Ru(0001)", "r²SCAN+rVV10": 0.18, "PBEsol": 0.17, "RPBE": 0.19}, {"member": "the step along [011] on Cu(100)", "note": "The single points leave forces of up to 0.70 eV/Å in r²SCAN+rVV10, so relaxing further in that method would change the energy more than usual. In r²SCAN+rVV10 the guest's moment differs by up to 1.3 μB from that with which its site was relaxed, so the structure may not suit that state. In RPBE the guest's moment differs by up to 1.4 μB from that with which its site was relaxed, so the structure may not suit that state.", "r²SCAN+rVV10": 0.27, "PBEsol": 0.33, "RPBE": 0.27}, {"member": "the step along [1-11] on Mo(110)", "r²SCAN+rVV10": 0.14, "PBEsol": 0.13, "RPBE": 0.14}], "agreement": {"margin": 0.05, "all methods": {"on_each_member's_sign": {"agree": 8, "disagree": 0}, "on_each_pair's_order": {"agree": 21, "disagree": 0, "too_close_to_tell": 7}}, "RPBE against PBEsol": {"on_each_member's_sign": {"agree": 8, "disagree": 0}, "on_each_pair's_order": {"agree": 21, "disagree": 0, "too_close_to_tell": 7}, "mean_difference": -0.015, "mean_absolute_difference_as_percent_of_the_mean_size": 14.4, "mean_absolute_difference_in_changes_between_members_as_percent_of_their_mean_size": 22.3}, "r²SCAN+rVV10 against PBEsol": {"on_each_member's_sign": {"agree": 7, "disagree": 0}, "on_each_pair's_order": {"agree": 18, "disagree": 0, "too_close_to_tell": 3}, "mean_difference": -0.0414, "mean_absolute_difference_as_percent_of_the_mean_size": 15.4, "mean_absolute_difference_in_changes_between_members_as_percent_of_their_mean_size": 23.3}}}, {"quantity": "the energy in the foot, relative to that in the terrace, in eV", "methods_and_checks": ["Single points in VASP on PBEsol's structures, each stretched to the method's own bulk lattice, at 0 K and with no reconstruction. The method missed our check of whether guests gather at steps: r²SCAN+rVV10 matched 27 of 29 observations on our usual k-mesh, but so does always guessing steps. The cell's size is the largest numerical error that we found. In PBEsol tests of guests on Cu, Mo and Ru, terraces about 1.5 times as wide moved the binding by 0.01 to 0.12 eV, which is 5 to 40% of those over 0.1 eV."], "members": [{"member": "the A step (close-packed, with a square microfacet) on Cu(111)", "r²SCAN+rVV10": -0.28, "PBEsol": -0.27, "RPBE": -0.25}, {"member": "the A step (close-packed, with a square microfacet) on Ru(0001)", "r²SCAN+rVV10": -0.27, "PBEsol": -0.24, "RPBE": -0.26}, {"member": "the B step (close-packed, with a triangular microfacet) on Cu(111)", "r²SCAN+rVV10": -0.51, "PBEsol": -0.54, "RPBE": -0.55}, {"member": "the B step (close-packed, with a triangular microfacet) on Ir(111)", "r²SCAN+rVV10": -0.46, "PBEsol": -0.44, "RPBE": -0.47}, {"member": "the B step (close-packed, with a triangular microfacet) on Rh(111)", "note": "The single points leave forces of up to 0.46 eV/Å in RPBE, so relaxing further in that method would change the energy more than usual.", "PBEsol": -0.56, "RPBE": -0.6, "LDA": -0.54}, {"member": "the B step (close-packed, with a triangular microfacet) on Ru(0001)", "r²SCAN+rVV10": -0.32, "PBEsol": -0.28, "RPBE": -0.33}, {"member": "the step along [011] on Cu(100)", "note": "The single points leave forces of up to 0.70 eV/Å in r²SCAN+rVV10, so relaxing further in that method would change the energy more than usual. In r²SCAN+rVV10 the guest's moment differs by up to 1.3 μB from that with which its site was relaxed, so the structure may not suit that state. In RPBE the guest's moment differs by up to 1.4 μB from that with which its site was relaxed, so the structure may not suit that state.", "r²SCAN+rVV10": -0.65, "PBEsol": -0.74, "RPBE": -0.67}, {"member": "the step along [1-11] on Mo(110)", "r²SCAN+rVV10": -0.13, "PBEsol": -0.12, "RPBE": -0.13}], "agreement": {"margin": 0.05, "all methods": {"on_each_member's_sign": {"agree": 8, "disagree": 0}, "on_each_pair's_order": {"agree": 23, "disagree": 0, "too_close_to_tell": 5}}, "RPBE against PBEsol": {"on_each_member's_sign": {"agree": 8, "disagree": 0}, "on_each_pair's_order": {"agree": 24, "disagree": 0, "too_close_to_tell": 4}, "mean_difference": -0.00875, "mean_absolute_difference_as_percent_of_the_mean_size": 7.8, "mean_absolute_difference_in_changes_between_members_as_percent_of_their_mean_size": 17.5}, "r²SCAN+rVV10 against PBEsol": {"on_each_member's_sign": {"agree": 7, "disagree": 0}, "on_each_pair's_order": {"agree": 17, "disagree": 0, "too_close_to_tell": 4}, "mean_difference": 0.00143, "mean_absolute_difference_as_percent_of_the_mean_size": 8.7, "mean_absolute_difference_in_changes_between_members_as_percent_of_their_mean_size": 19.8}}}, {"quantity": "the energy added against the step, relative to that in the terrace, in eV", "methods_and_checks": ["Single points in VASP on PBEsol's structures, each stretched to the method's own bulk lattice, at 0 K and with no reconstruction. The method missed our check of whether guests gather at steps: r²SCAN+rVV10 matched 27 of 29 observations on our usual k-mesh, but so does always guessing steps. The cell's size is the largest numerical error that we found. In PBEsol tests of guests on Cu, Mo and Ru, terraces about 1.5 times as wide moved the binding by 0.01 to 0.12 eV, which is 5 to 40% of those over 0.1 eV."], "members": [{"member": "the A step (close-packed, with a square microfacet) on Cu(111)", "r²SCAN+rVV10": 1.31, "PBEsol": 1.59, "RPBE": 1.35}, {"member": "the A step (close-packed, with a square microfacet) on Ru(0001)", "r²SCAN+rVV10": 0.52, "PBEsol": 0.54, "RPBE": 0.52}, {"member": "the B step (close-packed, with a triangular microfacet) on Cu(111)", "r²SCAN+rVV10": 1.43, "PBEsol": 1.64, "RPBE": 1.43}, {"member": "the B step (close-packed, with a triangular microfacet) on Ir(111)", "r²SCAN+rVV10": 1.17, "PBEsol": 1.16, "RPBE": 1.15}, {"member": "the B step (close-packed, with a triangular microfacet) on Rh(111)", "note": "The single points leave forces of up to 0.46 eV/Å in RPBE, so relaxing further in that method would change the energy more than usual.", "PBEsol": 1.22, "RPBE": 1.18, "LDA": 1.17}, {"member": "the B step (close-packed, with a triangular microfacet) on Ru(0001)", "r²SCAN+rVV10": 0.99, "PBEsol": 0.96, "RPBE": 0.94}, {"member": "the step along [011] on Cu(100)", "note": "The single points leave forces of up to 0.70 eV/Å in r²SCAN+rVV10, so relaxing further in that method would change the energy more than usual. In r²SCAN+rVV10 the guest's moment differs by up to 1.3 μB from that with which its site was relaxed, so the structure may not suit that state. In RPBE the guest's moment differs by up to 1.4 μB from that with which its site was relaxed, so the structure may not suit that state.", "r²SCAN+rVV10": 0.91, "PBEsol": 1.09, "RPBE": 0.92}, {"member": "the step along [1-11] on Mo(110)", "r²SCAN+rVV10": 1.0, "PBEsol": 0.95, "RPBE": 0.89}], "agreement": {"margin": 0.05, "all methods": {"on_each_member's_sign": {"agree": 8, "disagree": 0}, "on_each_pair's_order": {"agree": 23, "disagree": 2, "too_close_to_tell": 3}}, "RPBE against PBEsol": {"on_each_member's_sign": {"agree": 8, "disagree": 0}, "on_each_pair's_order": {"agree": 23, "disagree": 0, "too_close_to_tell": 5}, "mean_difference": -0.0963, "mean_absolute_difference_as_percent_of_the_mean_size": 8.4, "mean_absolute_difference_in_changes_between_members_as_percent_of_their_mean_size": 25.8}, "r²SCAN+rVV10 against PBEsol": {"on_each_member's_sign": {"agree": 7, "disagree": 0}, "on_each_pair's_order": {"agree": 17, "disagree": 2, "too_close_to_tell": 2}, "mean_difference": -0.0857, "mean_absolute_difference_as_percent_of_the_mean_size": 9.8, "mean_absolute_difference_in_changes_between_members_as_percent_of_their_mean_size": 34.7}}}, {"quantity": "the energy added on the terrace, relative to that in the terrace, in eV", "methods_and_checks": ["Single points in VASP on PBEsol's structures, each stretched to the method's own bulk lattice, at 0 K and with no reconstruction. The method missed our check of whether guests gather at steps: r²SCAN+rVV10 matched 27 of 29 observations on our usual k-mesh, but so does always guessing steps. The cell's size is the largest numerical error that we found. In PBEsol tests of guests on Cu, Mo and Ru, terraces about 1.5 times as wide moved the binding by 0.01 to 0.12 eV, which is 5 to 40% of those over 0.1 eV."], "members": [{"member": "the A step (close-packed, with a square microfacet) on Cu(111)", "r²SCAN+rVV10": 2.44, "PBEsol": 2.91, "RPBE": 2.35}, {"member": "the A step (close-packed, with a square microfacet) on Ru(0001)", "r²SCAN+rVV10": 1.92, "PBEsol": 1.96, "RPBE": 1.73}, {"member": "the B step (close-packed, with a triangular microfacet) on Cu(111)", "r²SCAN+rVV10": 2.42, "PBEsol": 2.88, "RPBE": 2.34}, {"member": "the B step (close-packed, with a triangular microfacet) on Ir(111)", "r²SCAN+rVV10": 2.25, "PBEsol": 2.26, "RPBE": 1.99}, {"member": "the B step (close-packed, with a triangular microfacet) on Rh(111)", "note": "The single points leave forces of up to 0.46 eV/Å in RPBE, so relaxing further in that method would change the energy more than usual.", "PBEsol": 2.43, "RPBE": 2.19, "LDA": 2.42}, {"member": "the B step (close-packed, with a triangular microfacet) on Ru(0001)", "r²SCAN+rVV10": 1.92, "PBEsol": 1.96, "RPBE": 1.73}, {"member": "the step along [011] on Cu(100)", "note": "The single points leave forces of up to 0.70 eV/Å in r²SCAN+rVV10, so relaxing further in that method would change the energy more than usual. In r²SCAN+rVV10 the guest's moment differs by up to 1.3 μB from that with which its site was relaxed, so the structure may not suit that state. In RPBE the guest's moment differs by up to 1.4 μB from that with which its site was relaxed, so the structure may not suit that state.", "r²SCAN+rVV10": 1.73, "PBEsol": 1.97, "RPBE": 1.61}, {"member": "the step along [1-11] on Mo(110)", "r²SCAN+rVV10": 1.78, "PBEsol": 1.76, "RPBE": 1.54}], "agreement": {"margin": 0.05, "all methods": {"on_each_member's_sign": {"agree": 8, "disagree": 0}, "on_each_pair's_order": {"agree": 23, "disagree": 0, "too_close_to_tell": 5}}, "RPBE against PBEsol": {"on_each_member's_sign": {"agree": 8, "disagree": 0}, "on_each_pair's_order": {"agree": 24, "disagree": 0, "too_close_to_tell": 4}, "mean_difference": -0.331, "mean_absolute_difference_as_percent_of_the_mean_size": 14.6, "mean_absolute_difference_in_changes_between_members_as_percent_of_their_mean_size": 30.3}, "r²SCAN+rVV10 against PBEsol": {"on_each_member's_sign": {"agree": 7, "disagree": 0}, "on_each_pair's_order": {"agree": 16, "disagree": 0, "too_close_to_tell": 5}, "mean_difference": -0.177, "mean_absolute_difference_as_percent_of_the_mean_size": 8.2, "mean_absolute_difference_in_changes_between_members_as_percent_of_their_mean_size": 46.0}}}]}